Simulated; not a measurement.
{"formula": "La3Al2Ge2", "space_group": "Immm", "property": "plasma frequency and Fermi velocity", "method": {"name": "r²SCAN", "program": "The DFT code and BoltzTraP2 26.3.1", "known_error": "In our tests on 28 metals, its plasma frequencies missed the measured ones by 13% in the median and were mostly too high, most of all in the magnets Fe and FeSn, at 1.7 and 2.6 times the measured."}, "notes": ["BoltzTraP2 interpolated the bands from 288 irreducible k-points. The sums over the Fermi surface are at 300 K, without spin–orbit coupling. The plasma frequency is Drude's, unscreened. All electrons are taken to have one mean free path λ, which isn't calculated. Correlations that make electrons heavier are left out.", "These are the figures of the magnetic order that is given, and can change much with that order.", "The remaining notes are on the crystal's structure and ground state.", "r²SCAN can give a metal moments that are too large, or that the real one lacks, and can choose the wrong order."], "caution": "The crystal's structure or ground state is in some doubt; see the notes after the results.", "values": {"plasma_frequency_eV": 2.12, "rms_fermi_velocity_1e5_m_per_s": 3.4, "resistivity_times_mean_free_path_1e-16_ohm_m2": 41.3, "lowest_plasma_frequency_eV": 0.8, "highest_plasma_frequency_eV": 3.2, "resistivity_times_mean_free_path_along_best_axis_1e-16_ohm_m2": 20.0, "resistivity_times_mean_free_path_along_worst_axis_1e-16_ohm_m2": 204}, "structure": {"cell": {"a": 4.175, "b": 4.549, "c": 19.331}, "sites": [["La", "2a", 0, 0, 0], ["La", "4j", 0.5, 0, 0.1873], ["Al", "4i", 0, 0, 0.4341], ["Ge", "4j", 0.5, 0, 0.3591]], "relaxed_in": "r²SCAN", "starting_structure": "a guess, made by putting other elements into a known structure and scaling its cell"}, "ground_state": {"method": "r²SCAN", "program": "dft", "energy_above_hull_meV_per_atom": 0, "magnetic_order": "antiferromagnetic"}, "notes_on_the_results": {"notes": ["The plasma frequency is 3.20 eV along a, 1.61 along b and 0.80 along c, with a root mean square of 2.12. On their own k-mesh, these sums have 0.39 states per eV and atom at the Fermi level.", "The resistivity times λ is 20.0 × 10⁻¹⁶ Ω m² along a, 56.2 along b and 204 along c, with a harmonic mean of 41.3.", "The remaining notes are on the crystal's structure and ground state.", "Learned potentials relaxed some other structures of this formula and put them higher, and DFT didn't calculate them, so one may still be lower."]}, "run_times": {"this_property": ["r²SCAN single point with band energies, 5 runs (14 atoms, 256 k-points, spin-polarised): from 36 s (bands at 55 k-points) to 2.1 min (bands at 320 k-points) on 16 vCPUs (AMD EPYC), summing to 5.9 min.", "BoltzTraP2, band interpolation and Boltzmann transport, 3 runs (14 atoms, 14 bands): from 4 s (55 irreducible k-points) to 5 s (288 irreducible k-points) on 4 vCPUs (AMD EPYC), summing to 14 s.", "Together these used 95 vCPU-minutes."]}}